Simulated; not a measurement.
{"formula": "BaLaInO4", "space_group": "P2_1/c", "property": "infrared spectrum", "method": {"name": "r²SCAN, from the harmonic vibrations at Γ and the Born charges", "program": "dft", "known_error": "In our tests of r²SCAN on 200 measured infrared and Raman lines of 41 crystals, half of the frequencies were within 1.6% and nine in ten within 7%, soft ones worst, but no intensity was compared with a measurement."}, "notes": ["By symmetry, the optical modes are 21Ag + 21Bg, seen in Raman spectra alone; and 20Au + 19Bu, seen in infrared spectra alone.", "Only a few kinds of bond are examined in naming a mode's motion, so it may also stretch others.", "The lines are at their harmonic, transverse frequencies. Stability away from Γ wasn't calculated. Intensities are areas, averaged over directions and for a mole of the formula as it's written. A relative one has the largest as 100, and is null where symmetry forbids the line. Brackets give the direction of the field that is absorbed. Only the main shares of the kinetic energy are given.", "The remaining notes are on the crystal's structure and ground state.", "The gap in r²SCAN is typically 20 to 30% too narrow, by our tests."], "caution": "The crystal's structure or ground state is in some doubt; see the notes after the results.", "values": {"infrared_active_lines": 39, "strongest_line_cm-1": 263, "its_intensity_km_per_mol": 1287, "total_intensity_km_per_mol": 5559, "highest_polar_longitudinal_frequency_cm-1": 647, "lines": [{"frequency_cm-1": 52, "symmetry": "Ag", "relative_intensity": null, "raman_active": true, "kinetic_energy": "Ba 88%"}, {"frequency_cm-1": 56, "symmetry": "Au (∥ b)", "relative_intensity": 2, "raman_active": false, "kinetic_energy": "O 36%, La 32%, Ba 30%"}, {"frequency_cm-1": 70, "symmetry": "Bu (⊥ b)", "relative_intensity": 0, "raman_active": false, "kinetic_energy": "Ba 55%, La 40%"}, {"frequency_cm-1": 72, "symmetry": "Au (∥ b)", "relative_intensity": 0, "raman_active": false, "kinetic_energy": "La 48%, Ba 35%"}, {"frequency_cm-1": 75, "symmetry": "Bu (⊥ b)", "relative_intensity": 0, "raman_active": false, "kinetic_energy": "Ba 90%"}, {"frequency_cm-1": 78, "symmetry": "Au (∥ b)", "relative_intensity": 3, "raman_active": false, "kinetic_energy": "Ba 55%, La 25%"}, {"frequency_cm-1": 80, "symmetry": "Ag", "relative_intensity": null, "raman_active": true, "kinetic_energy": "O 51%, La 22%, In 20%"}, {"frequency_cm-1": 82, "symmetry": "Bg", "relative_intensity": null, "raman_active": true, "kinetic_energy": "Ba 70%"}, {"frequency_cm-1": 82, "symmetry": "Ag", "relative_intensity": null, "raman_active": true, "kinetic_energy": "Ba 76%"}, {"frequency_cm-1": 84, "symmetry": "Bg", "relative_intensity": null, "raman_active": true, "kinetic_energy": "Ba 80%, In 18%"}, {"frequency_cm-1": 88, "symmetry": "Au (∥ b)", "relative_intensity": 0, "raman_active": false, "kinetic_energy": "Ba 72%"}, {"frequency_cm-1": 93, "symmetry": "Bg", "relative_intensity": null, "raman_active": true, "kinetic_energy": "Ba 78%"}, {"frequency_cm-1": 100, "symmetry": "Bu (⊥ b)", "relative_intensity": 13, "raman_active": false, "kinetic_energy": "La 39%, O 35%"}, {"frequency_cm-1": 104, "symmetry": "Ag", "relative_intensity": null, "raman_active": true, "kinetic_energy": "Ba 91%"}, {"frequency_cm-1": 107, "symmetry": "Ag", "relative_intensity": null, "raman_active": true, "kinetic_energy": "In 46%, La 39%"}, {"frequency_cm-1": 108, "symmetry": "Bu (⊥ b)", "relative_intensity": 8, "raman_active": false, "kinetic_energy": "Ba 67%"}, {"frequency_cm-1": 114, "symmetry": "Au (∥ b)", "relative_intensity": 3, "raman_active": false, "kinetic_energy": "In 36%, Ba 27%, La 25%"}, {"frequency_cm-1": 114, "symmetry": "Bg", "relative_intensity": null, "raman_active": true, "kinetic_energy": "La 58%, Ba 16%, O 15%"}, {"frequency_cm-1": 117, "symmetry": "Ag", "relative_intensity": null, "raman_active": true, "kinetic_energy": "In 40%, La 37%, O 18%"}, {"frequency_cm-1": 120, "symmetry": "Bg", "relative_intensity": null, "raman_active": true, "kinetic_energy": "La 37%, O 30%, In 25%"}, {"frequency_cm-1": 133, "symmetry": "Au (∥ b)", "relative_intensity": 5, "raman_active": false, "kinetic_energy": "O 37%, La 35%, Ba 16%"}, {"frequency_cm-1": 136, "symmetry": "Bg", "relative_intensity": null, "raman_active": true, "kinetic_energy": "O 41%, La 22%, Ba 20%"}, {"frequency_cm-1": 137, "symmetry": "Bu (⊥ b)", "relative_intensity": 9, "raman_active": false, "kinetic_energy": "La 53%, In 29%"}, {"frequency_cm-1": 137, "symmetry": "Ag", "relative_intensity": null, "raman_active": true, "kinetic_energy": "La 59%, O 31%"}, {"frequency_cm-1": 145, "symmetry": "Ag", "relative_intensity": null, "raman_active": true, "kinetic_energy": "La 64%, In 19%"}, {"frequency_cm-1": 147, "symmetry": "Bu (⊥ b)", "relative_intensity": 0, "raman_active": false, "kinetic_energy": "O 48%, In 33%, La 15%"}, {"frequency_cm-1": 147, "symmetry": "Au (∥ b)", "relative_intensity": 0, "raman_active": false, "kinetic_energy": "O 39%, La 34%, Ba 18%"}, {"frequency_cm-1": 160, "symmetry": "Ag", "relative_intensity": null, "raman_active": true, "kinetic_energy": "O 53%, La 24%, In 19%"}, {"frequency_cm-1": 170, "symmetry": "Ag", "relative_intensity": null, "raman_active": true, "kinetic_energy": "O 53%, La 25%"}, {"frequency_cm-1": 170, "symmetry": "Bg", "relative_intensity": null, "raman_active": true, "kinetic_energy": "O 64%, In 23%"}, {"frequency_cm-1": 181, "symmetry": "Bu (⊥ b)", "relative_intensity": 4, "raman_active": false, "kinetic_energy": "In 49%, La 29%, O 22%"}, {"frequency_cm-1": 181, "symmetry": "Bg", "relative_intensity": null, "raman_active": true, "kinetic_energy": "O 47%, In 26%, La 21%"}, {"frequency_cm-1": 187, "symmetry": "Bg", "relative_intensity": null, "raman_active": true, "kinetic_energy": "La 44%, In 34%, O 20%"}, {"frequency_cm-1": 192, "symmetry": "Au (∥ b)", "relative_intensity": 2, "raman_active": false, "kinetic_energy": "O 84%"}, {"frequency_cm-1": 194, "symmetry": "Bu (⊥ b)", "relative_intensity": 0, "raman_active": false, "kinetic_energy": "O 67%, In 24%"}, {"frequency_cm-1": 195, "symmetry": "Bg", "relative_intensity": null, "raman_active": true, "kinetic_energy": "La 52%, O 34%"}, {"frequency_cm-1": 197, "symmetry": "Au (∥ b)", "relative_intensity": 4, "raman_active": false, "kinetic_energy": "In 51%, O 43%"}, {"frequency_cm-1": 199, "symmetry": "Bu (⊥ b)", "relative_intensity": 4, "raman_active": false, "kinetic_energy": "In 53%, O 41%"}, {"frequency_cm-1": 199, "symmetry": "Ag", "relative_intensity": null, "raman_active": true, "kinetic_energy": "In 63%, O 20%"}, {"frequency_cm-1": 214, "symmetry": "Ag", "relative_intensity": null, "raman_active": true, "kinetic_energy": "O 68%, In 30%"}, {"frequency_cm-1": 229, "symmetry": "Bg", "relative_intensity": null, "raman_active": true, "kinetic_energy": "O 49%, In 28%, La 20%"}, {"frequency_cm-1": 232, "symmetry": "Au (∥ b)", "relative_intensity": 30, "raman_active": false, "kinetic_energy": "O 45%, In 40%"}, {"frequency_cm-1": 235, "symmetry": "Au (∥ b)", "relative_intensity": 9, "raman_active": false, "kinetic_energy": "O 57%, In 22%, La 19%"}, {"frequency_cm-1": 243, "symmetry": "Bu (⊥ b)", "relative_intensity": 65, "raman_active": false, "kinetic_energy": "O 80%, In 19%"}, {"frequency_cm-1": 245, "symmetry": "Bg", "relative_intensity": null, "raman_active": true, "kinetic_energy": "O 59%, In 32%"}, {"frequency_cm-1": 245, "symmetry": "Au (∥ b)", "relative_intensity": 13, "raman_active": false, "kinetic_energy": "O 88%"}, {"frequency_cm-1": 245, "symmetry": "Ag", "relative_intensity": null, "raman_active": true, "kinetic_energy": "O 95%"}, {"frequency_cm-1": 250, "symmetry": "Au (∥ b)", "relative_intensity": 5, "raman_active": false, "kinetic_energy": "O 88%"}, {"frequency_cm-1": 257, "symmetry": "Bu (⊥ b)", "relative_intensity": 8, "raman_active": false, "kinetic_energy": "O 92%"}, {"frequency_cm-1": 263, "symmetry": "Ag", "relative_intensity": null, "raman_active": true, "kinetic_energy": "O 91%"}, {"frequency_cm-1": 263, "symmetry": "Bu (⊥ b)", "relative_intensity": 100, "raman_active": false, "kinetic_energy": "O 80%"}, {"frequency_cm-1": 264, "symmetry": "Bg", "relative_intensity": null, "raman_active": true, "kinetic_energy": "O 93%"}, {"frequency_cm-1": 274, "symmetry": "Au (∥ b)", "relative_intensity": 22, "raman_active": false, "kinetic_energy": "O 62%, In 35%"}, {"frequency_cm-1": 279, "symmetry": "Bg", "relative_intensity": null, "raman_active": true, "kinetic_energy": "O 65%, In 26%"}, {"frequency_cm-1": 280, "symmetry": "Bu (⊥ b)", "relative_intensity": 13, "raman_active": false, "kinetic_energy": "O 99%"}, {"frequency_cm-1": 295, "symmetry": "Bu (⊥ b)", "relative_intensity": 10, "raman_active": false, "kinetic_energy": "O 97%"}, {"frequency_cm-1": 300, "symmetry": "Au (∥ b)", "relative_intensity": 5, "raman_active": false, "kinetic_energy": "O 76%"}, {"frequency_cm-1": 312, "symmetry": "Ag", "relative_intensity": null, "raman_active": true, "kinetic_energy": "O 99%"}, {"frequency_cm-1": 313, "symmetry": "Bg", "relative_intensity": null, "raman_active": true, "kinetic_energy": "O 92%"}, {"frequency_cm-1": 319, "symmetry": "Ag", "relative_intensity": null, "raman_active": true, "kinetic_energy": "O 98%"}, {"frequency_cm-1": 341, "symmetry": "Au (∥ b)", "relative_intensity": 16, "raman_active": false, "kinetic_energy": "O 95%", "motion": "stretches In–O"}, {"frequency_cm-1": 350, "symmetry": "Ag", "relative_intensity": null, "raman_active": true, "kinetic_energy": "O 97%", "motion": "stretches In–O"}, {"frequency_cm-1": 355, "symmetry": "Bu (⊥ b)", "relative_intensity": 0, "raman_active": false, "kinetic_energy": "O 96%", "motion": "stretches In–O"}, {"frequency_cm-1": 359, "symmetry": "Bg", "relative_intensity": null, "raman_active": true, "kinetic_energy": "O 95%"}, {"frequency_cm-1": 365, "symmetry": "Au (∥ b)", "relative_intensity": 6, "raman_active": false, "kinetic_energy": "O 95%"}, {"frequency_cm-1": 390, "symmetry": "Bg", "relative_intensity": null, "raman_active": true, "kinetic_energy": "O 98%", "motion": "stretches In–O"}, {"frequency_cm-1": 392, "symmetry": "Bu (⊥ b)", "relative_intensity": 0, "raman_active": false, "kinetic_energy": "O 94%"}, {"frequency_cm-1": 395, "symmetry": "Ag", "relative_intensity": null, "raman_active": true, "kinetic_energy": "O 95%"}, {"frequency_cm-1": 400, "symmetry": "Bg", "relative_intensity": null, "raman_active": true, "kinetic_energy": "O 90%"}, {"frequency_cm-1": 477, "symmetry": "Bg", "relative_intensity": null, "raman_active": true, "kinetic_energy": "O 98%", "motion": "stretches In–O"}, {"frequency_cm-1": 497, "symmetry": "Ag", "relative_intensity": null, "raman_active": true, "kinetic_energy": "O 97%", "motion": "stretches In–O"}, {"frequency_cm-1": 498, "symmetry": "Au (∥ b)", "relative_intensity": 5, "raman_active": false, "kinetic_energy": "O 98%", "motion": "stretches In–O"}, {"frequency_cm-1": 509, "symmetry": "Au (∥ b)", "relative_intensity": 19, "raman_active": false, "kinetic_energy": "O 97%", "motion": "stretches In–O"}, {"frequency_cm-1": 511, "symmetry": "Ag", "relative_intensity": null, "raman_active": true, "kinetic_energy": "O 97%", "motion": "stretches In–O"}, {"frequency_cm-1": 522, "symmetry": "Bg", "relative_intensity": null, "raman_active": true, "kinetic_energy": "O 97%", "motion": "stretches In–O"}, {"frequency_cm-1": 538, "symmetry": "Bu (⊥ b)", "relative_intensity": 18, "raman_active": false, "kinetic_energy": "O 99%", "motion": "stretches In–O"}, {"frequency_cm-1": 600, "symmetry": "Ag", "relative_intensity": null, "raman_active": true, "kinetic_energy": "O 93%", "motion": "stretches In–O"}, {"frequency_cm-1": 600, "symmetry": "Bu (⊥ b)", "relative_intensity": 26, "raman_active": false, "kinetic_energy": "O 93%", "motion": "stretches In–O"}, {"frequency_cm-1": 624, "symmetry": "Bu (⊥ b)", "relative_intensity": 0, "raman_active": false, "kinetic_energy": "O 97%", "motion": "stretches In–O"}, {"frequency_cm-1": 635, "symmetry": "Au (∥ b)", "relative_intensity": 0, "raman_active": false, "kinetic_energy": "O 99%", "motion": "stretches In–O"}, {"frequency_cm-1": 662, "symmetry": "Bg", "relative_intensity": null, "raman_active": true, "kinetic_energy": "O 99%", "motion": "stretches In–O"}]}, "structure": {"cell": {"a": 9.178, "b": 6.134, "c": 8.33, "beta": 103.15}, "sites": [["Ba", "4e", 0.1443, 0.2494, 0.0277], ["La", "4e", 0.4506, 0.7482, 0.6094], ["In", "4e", 0.1657, 0.7463, 0.2931], ["O", "4e", 0.0116, 0.0122, 0.226], ["O", "4e", 0.1756, 0.6947, 0.0456], ["O", "4e", 0.3518, 0.0001, 0.8676], ["O", "4e", 0.3773, 0.5374, 0.8302]], "relaxed_in": "r²SCAN", "starting_structure": "a guess, made by putting other elements into another crystal's structure, and relaxing or resizing it with learned potentials"}, "ground_state": {"method": "r²SCAN", "program": "dft", "energy_above_hull_meV_per_atom": 0, "magnetic_order": "none"}, "notes_on_the_results": {"notes": ["The Born charges, as means over directions and each element's atoms, are 2.73 for Ba, 3.91 for La, 3.39 for In and −2.51 for O. A line's dipole needn't follow from the mean Born charges, since their principal values run from −3.33 to −1.91 for O.", "The remaining notes are on the crystal's structure and ground state.", "Learned potentials relaxed some other structures of this formula and put them higher, and DFT didn't calculate them, so one may still be lower."]}, "run_times": {"this_property": ["r²SCAN DFPT Γ-point phonons, permittivity and Born charges with their ground state (28 atoms, 24 k-points, further k-points of its own for the field's response): 62 s on 16 vCPUs (AMD EPYC)."]}}